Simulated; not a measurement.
{"property": "binding of a point defect to a dislocation", "host": "Mo", "host_structure": "bcc", "dislocation": "⟨100⟩ edge dislocation", "burgers_vector": "⟨100⟩, 3.13 Å long", "line": "⟨011⟩", "glide_plane": "{011}", "defect": "V in place of Mo", "series": ["Substitutes for Mo, and its vacancy, at the ⟨100⟩ edge dislocation in Mo, by defect", "V in place of Mo at the dislocations of Mo, by dislocation", "Substitutional V at the ⟨100⟩ edge dislocation in bcc elements, by host"], "definition": "The defect's energy in the perfect crystal less that at its best place found at the core, each over the same cell without it, so that a positive value means attraction. The defect is defined by the atoms added and removed, and may take any shape.", "cell": "A periodic cell of 588 atoms, 8.9 Å long along the line, has two straight dislocations of opposite sign. Each lies 20 Å from the nearest other, and the cell was strained to cancel its mean normal stresses across the line, which leaves shear stresses of up to 0.5 GPa. One dislocation takes the defect.", "method": "Plane-wave PAW DFT in our DFT code, at 0 K, with no vibrations or spin–orbit coupling. Every run has a cutoff of 330 eV (the middle of its fade, and below the program's default for many elements) and Gaussian smearing of 0.25 eV. PBEsol relaxed the structures, at its own lattice. The values in r²SCAN and RPBE are single points on those, scaled to each one's own volume. Each supercell's energy follows our DFT code's search for lower electronic states, magnetic ones included. The reference is a perfect supercell of 252 atoms with the same length along the line. Forces are under 0.02 eV/Å, with the atoms over 11 Å across the line from the defect held, on a 1×1×2 k-mesh that is shifted by a quarter step. Half-shifted meshes of 2×2×7 and 3×3×7 in the two cells, run from the same moments with no new search, change PBEsol's binding by +0.03 eV, which is added to each method's value. They also decide between places within 0.08 eV.", "search": "At the core the learned potential PET-OMat made 47 relaxations, from unlike sites and from random leaps. DFT relaxed 4 structures: the lowest of those and some sites picked for their strain or bonding. The perfect crystal was searched likewise, with 1 in DFT.", "known_errors": "This kind of calculation narrowly missed its check against measurements. r²SCAN gave 9 of 13 bindings within a factor of 1.5 (median error 18%), while H in Al, N in Fe, O in Ta and Ag in Al were 36 to 70% too weak. Differences between like cases had 13 of 16 signs right, but a median error of 53%, where 50% was allowed. That covers only the hosts Al, Fe, Ni, Cu, Ag, Ta and W. In a test with embedded-atom potentials, this cell bound a vacancy 3% more strongly in W and 0% more strongly in Fe than a cell over twice as wide. In 5 DFT repeats, a line at least half as long again changed the binding by 0.015 eV (3%) on average. In 11 random cases, a search twice as wide and from another seed changed none by over 0.03 eV (3%). On nine bindings in Al, Cu, Mo and W, eight of them in smaller cells, r²SCAN in VASP differed by 0.012 eV (2%) on average, and by at most 0.035 eV (9%). On 27 in Al, Nb and Ta it differed by 0.029 eV (4%) on average, and most for Fe, whose moments differed too: by 0.12 eV (14%) in Ta, and by 0.23 eV in Nb, where our DFT code found no binding. In 58 tests of r²SCAN, PBEsol and RPBE on small cells, these settings gave forces within 0.5% of those at 600 eV with the default cores.", "binding_energy_eV": {"PBEsol": 0.46, "r²SCAN": 0.45, "RPBE": 0.39}, "agreement": "All find attraction. They span 0.07 eV, or 16% of their mean size.", "by_place": {"about": "PBEsol's binding at each unlike place that it relaxed, on the relaxations' mesh, plus the finer meshes' change of the best place's binding. So the other rows can be 0.1 eV off.", "columns": ["x from the core's middle (Å)", "y", "the clean site's volume (% over the crystal's)", "nearest atoms", "binding (eV)"], "rows": [[0.8, -1.5, -6.2, "11 Mo at 2.46–3.02 Å", 0.46], [-0.7, -3.5, -5.2, "12 Mo at 2.51–3.11 Å", 0.23], [3.9, -14.6, -0.3, "14 Mo at 2.67–3.13 Å", 0.01, "between the dislocations"], [1.5, 1.0, 23.7, "8 Mo at 2.49–3.07 Å", -0.33]]}, "structures_in_PBEsol": {"about": "Of the main states. Atoms are given in Å from the guest, with z along the line, and at the core y normal to {011}. The crystal's nearest neighbours are 2.71 Å apart. A Löwdin charge depends on its basis, and suits only a comparison of the two places.", "clean_core": {"atoms_unlike_the_crystal's_by_common_neighbour_analysis_in_4.43_ang_of_line": {"other": 12}}, "at_the_core": {"ang_from_the_core's_middle": 1.7, "side": "the extra half-plane's (compressed)", "clean_site's_Voronoi_volume_percent_over_the_crystal's": -6.2, "nearest_atoms": "11 Mo at 2.46–3.02 Å", "ang_off_its_site": 0.08, "host_atoms_that_moved_over_0.3_bonds": 0, "Lowdin_charge_e": 0.25, "moment_added_to_the_cell_muB": 0.0, "atoms": ["V 0.00 0.00 0.00", "Mo -1.46 -1.98 0.00", "Mo 0.62 2.39 0.00", "Mo 1.52 -2.02 0.00", "Mo -1.35 0.31 2.17", "Mo -1.35 0.31 -2.17", "Mo 1.36 0.24 -2.18", "Mo 1.36 0.24 2.19", "Mo -2.73 0.49 0.00", "Mo 2.80 0.37 0.00", "Mo 0.02 -2.06 -2.21", "Mo 0.02 -2.06 2.21"]}, "in_the_perfect_crystal": {"nearest_atoms": "14 Mo at 2.69–3.12 Å", "ang_off_its_site": 0.0, "host_atoms_that_moved_over_0.3_bonds": 0, "Lowdin_charge_e": 0.31, "moment_added_to_the_cell_muB": 0.0, "atoms": ["V 0.00 0.00 0.00", "Mo 1.55 2.20 0.00", "Mo -1.55 -2.20 0.00", "Mo -1.56 2.20 0.00", "Mo 1.55 0.00 2.20", "Mo 1.55 -2.20 0.00", "Mo -1.55 0.00 -2.20", "Mo -1.56 0.00 2.20", "Mo 1.55 0.00 -2.20", "Mo 0.00 2.20 2.20", "Mo 3.11 0.00 0.00", "Mo -3.12 0.00 0.00", "Mo 0.00 -2.20 -2.20", "Mo 0.00 -2.20 2.20", "Mo 0.00 2.20 -2.20"]}}, "run_times": ["PBEsol relaxation of the host alone in the dipole's cell, with a search for lower electronic states, in our DFT code (588 atoms): 166 s on one H200.", "a search of a defect's sites and shapes, with the learned potential PET-OMat, 2 runs (252 to 588 atoms): 59 to 86 s each on 16 vCPUs (AMD EPYC).", "PBEsol relaxation of the defect in the dipole's cell, with a search for lower electronic states, in our DFT code, 4 runs (588 atoms): 177 to 205 s each on one H100.", "PBEsol single point of the host alone in the dipole's cell, on a finer mesh, in our DFT code (588 atoms): 70 s on one H200.", "PBEsol single point of the defect in the dipole's cell, on a finer mesh, in our DFT code (588 atoms): 81 s on one H100.", "r²SCAN single point of the defect in the dipole's cell, with a search for lower electronic states, in our DFT code (588 atoms): 291 s on one H100.", "r²SCAN single point of the host alone in the dipole's cell, with a search for lower electronic states, in our DFT code (588 atoms): 254 s on one H200.", "RPBE single point of the defect in the dipole's cell, with a search for lower electronic states, in our DFT code (588 atoms): 160 s on one H100.", "RPBE single point of the host alone in the dipole's cell, with a search for lower electronic states, in our DFT code (588 atoms): 136 s on one H200.", "PBEsol relaxation of the host alone in the perfect supercell, with a search for lower electronic states, in our DFT code (252 atoms): 1,207 s on 16 vCPUs (AMD EPYC).", "PBEsol relaxation of the defect in the perfect supercell, with a search for lower electronic states, in our DFT code (252 atoms): 39 s on one H100.", "PBEsol single point of the host alone in the perfect supercell, on a finer mesh, in our DFT code (252 atoms): 23 s on one H200.", "PBEsol single point of the defect in the perfect supercell, on a finer mesh, in our DFT code (252 atoms): 29 s on one H100.", "r²SCAN single point of the defect in the perfect supercell, with a search for lower electronic states, in our DFT code (252 atoms): 59 s on one H100.", "r²SCAN single point of the host alone in the perfect supercell, with a search for lower electronic states, in our DFT code (252 atoms): 2,073 s on 16 vCPUs (AMD EPYC).", "RPBE single point of the defect in the perfect supercell, with a search for lower electronic states, in our DFT code (252 atoms): 35 s on one H100.", "RPBE single point of the host alone in the perfect supercell, with a search for lower electronic states, in our DFT code (252 atoms): 1,298 s on 16 vCPUs (AMD EPYC)."]}